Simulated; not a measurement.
{"material": "amorphous Si₈₅Mg₁₅ oxynitride with 24% N", "family": "silicate, aluminate and oxynitride glasses", "design": {"Al": 0, "Mg": 15, "Sr": 0, "La": 0, "Y": 0, "Sc": 0, "Ta": 0, "Ti": 0, "nitrogen": 24}, "nominal_atomic_percent": {"Si": 32.05, "Mg": 5.66, "O": 47.34, "N": 14.95}, "method": "One small cell of this glass, which a learned potential quenched from the melt. r²SCAN in the DFT code relaxed the atoms without spin, in a cell whose volume the potential had set, and HSE06 was run on the result. A gap lies between a cell's highest filled and lowest empty levels at Γ, so tail and defect states count. The formation energy is from the elements' crystals and O₂ and N₂ molecules, with no correction. The quench is many orders of magnitude faster than any real melt's, and the glass has no hydrogen or pores, so a deposited film may be denser or lighter. This composition may crystallise, unmix or lose nitrogen when it is really melted.", "check_against_measurements": "None of these values has been checked against measurements.", "atoms_in_the_cell": {"Mg": 4, "N": 12, "O": 38, "Si": 26}, "shows_crystalline_order": false, "formation_energy_ev_per_atom": -2.374, "r2scan_gap_ev": 4.046, "hse06_gap_ev": 5.021, "relaxation": {"converged": true, "steps": 6, "energy_change_ev": -0.106, "largest_force_left_ev_per_angstrom": 0.018}, "structure_from_the_learned_potential": {"cubic_cell_side_angstrom": 10.179, "positions_angstrom": {"Mg": [[7.667, 6.05, 9.377], [8.025, 0.446, 9.472], [4.967, 9.867, 8.813], [4.644, 2.066, 1.042]], "N": [[0.371, 0.988, 2.494], [5.838, 6.02, 4.746], [1.939, 4.023, 6.339], [8.025, 10.086, 1.347], [4.489, 6.17, 2.386], [6.798, 9.779, 7.646], [7.239, 5.052, 2.645], [4.451, 8.056, 4.788], [4.545, 1.252, 6.86], [8.35, 7.862, 8.928], [5.952, 8.189, 2.405], [2.103, 7.316, 3.476]], "O": [[2.095, 5.775, 1.168], [5.988, 7.246, 7.251], [0.473, 3.453, 8.618], [9.536, 3.533, 2.194], [5.585, 3.731, 7.627], [0.934, 7.529, 9.735], [5.291, 3.816, 1.035], [3.225, 9.5, 8.173], [2.89, 1.662, 1.507], [5.584, 9.16, 0.343], [5.936, 3.127, 4.006], [9.996, 9.843, 9.966], [8.378, 7.646, 6.318], [0.826, 6.482, 6.496], [5.858, 0.913, 2.408], [3.611, 6.197, 6.504], [5.22, 1.612, 9.394], [7.527, 4.293, 5.645], [7.292, 2.02, 6.89], [8.17, 1.807, 3.612], [8.539, 2.258, 9.735], [2.313, 5.727, 8.61], [9.778, 6.123, 2.755], [0.033, 8.552, 2.072], [1.758, 1.41, 7.142], [2.456, 2.074, 4.121], [6.101, 6.33, 0.413], [3.159, 3.073, 8.532], [2.837, 9.834, 3.157], [2.355, 4.639, 3.646], [6.328, 0.588, 4.942], [0.202, 3.023, 4.491], [8.116, 4.349, 8.186], [3.678, 7.475, 0.078], [10.147, 8.146, 4.67], [2.452, 9.535, 5.649], [8.917, 4.916, 0.283], [0.218, 8.804, 7.468]], "Si": [[6.504, 9.66, 1.728], [1.756, 2.943, 7.693], [5.09, 7.607, 0.925], [8.876, 4.975, 2.004], [2.153, 1.109, 2.78], [2.735, 5.905, 2.678], [1.778, 3.469, 4.67], [5.313, 7.195, 3.595], [9.169, 3.613, 9.315], [6.674, 4.605, 4.281], [7.126, 3.613, 7.07], [2.957, 0.274, 6.929], [9.665, 2.285, 3.21], [9.971, 8.45, 9.04], [4.618, 2.468, 8.146], [2.924, 8.697, 4.315], [6.231, 0.778, 6.557], [10.014, 7.772, 6.245], [2.273, 6.642, 9.952], [4.972, 6.878, 5.994], [9.686, 9.964, 1.481], [7.391, 8.189, 7.522], [0.392, 7.507, 3.227], [6.58, 1.639, 3.737], [5.789, 5.15, 1.62], [2.161, 5.643, 6.978]]}}, "structure_relaxed_by_dft": {"cubic_cell_side_angstrom": 10.179, "positions_angstrom": {"Mg": [[7.649, 6.059, 9.374], [8.021, 0.446, 9.44], [4.946, 9.894, 8.815], [4.632, 2.098, 1.023]], "N": [[0.378, 0.991, 2.484], [5.836, 6.016, 4.756], [1.929, 4.015, 6.348], [8.041, 10.031, 1.336], [4.484, 6.153, 2.406], [6.789, 9.772, 7.622], [7.245, 5.045, 2.652], [4.456, 8.053, 4.806], [4.544, 1.241, 6.883], [8.348, 7.86, 8.912], [5.912, 8.207, 2.42], [2.104, 7.304, 3.5]], "O": [[2.104, 5.76, 1.183], [6.009, 7.226, 7.259], [0.469, 3.431, 8.63], [9.558, 3.533, 2.165], [5.589, 3.751, 7.631], [0.92, 7.501, 9.74], [5.304, 3.842, 0.998], [3.229, 9.469, 8.15], [2.894, 1.679, 1.526], [5.591, 9.165, 0.34], [5.925, 3.142, 4.019], [10.012, 9.841, 9.954], [8.383, 7.648, 6.285], [0.848, 6.506, 6.478], [5.864, 0.935, 2.389], [3.608, 6.186, 6.501], [5.236, 1.63, 9.393], [7.54, 4.312, 5.663], [7.275, 2.021, 6.886], [8.159, 1.854, 3.586], [8.528, 2.254, 9.752], [2.314, 5.72, 8.613], [9.774, 6.135, 2.75], [0.082, 8.551, 2.054], [1.76, 1.4, 7.153], [2.441, 2.058, 4.147], [6.1, 6.344, 0.438], [3.165, 3.047, 8.546], [2.827, 9.817, 3.151], [2.339, 4.62, 3.645], [6.327, 0.584, 4.92], [0.185, 3.04, 4.474], [8.117, 4.344, 8.193], [3.67, 7.478, 0.094], [10.147, 8.172, 4.656], [2.449, 9.531, 5.65], [8.91, 4.934, 0.286], [0.207, 8.8, 7.467]], "Si": [[6.508, 9.667, 1.731], [1.761, 2.928, 7.707], [5.077, 7.621, 0.945], [8.887, 4.97, 2.007], [2.164, 1.106, 2.789], [2.737, 5.891, 2.701], [1.763, 3.454, 4.675], [5.301, 7.188, 3.606], [9.165, 3.599, 9.32], [6.683, 4.609, 4.301], [7.124, 3.611, 7.072], [2.956, 0.262, 6.933], [9.669, 2.285, 3.192], [9.973, 8.445, 9.036], [4.631, 2.473, 8.138], [2.926, 8.702, 4.326], [6.218, 0.78, 6.537], [10.017, 7.783, 6.231], [2.268, 6.632, 9.97], [4.975, 6.869, 6.012], [9.706, 9.961, 1.473], [7.407, 8.193, 7.497], [0.401, 7.512, 3.227], [6.571, 1.657, 3.727], [5.785, 5.16, 1.63], [2.155, 5.648, 6.973]]}}, "run_times": ["a learned potential's quench at 7 K/ps in LAMMPS, 4 melts to a run, 4 runs (400 to 403 atoms): 3,280 to 4,718 s each on 4 vCPUs (AMD EPYC, Intel Xeon).", "a learned potential's quench of 6 small cells in LAMMPS (80 atoms): 220 s on 4 vCPUs (AMD EPYC).", "r²SCAN relaxation, 6 runs (79 to 82 atoms): 34 to 53 s each on 16 vCPUs (Intel Xeon).", "r²SCAN single point, 6 runs (79 to 82 atoms): 9 to 14 s each on 16 vCPUs (Intel Xeon).", "HSE06 single point, 6 runs (79 to 82 atoms): 18 to 33 s each on 16 vCPUs (AMD EPYC, Intel Xeon)."]}